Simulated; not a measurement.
{"film": "amorphous In–Ga–Zn oxide (In:Ga:Zn = 1:1:2)", "defect": "an oxygen vacancy", "series": "Oxygen vacancies in amorphous In–Ga–Zn oxide (In:Ga:Zn = 1:1:2), from site to site", "method": "Plane-wave PAW DFT in our DFT code, at the one k-point (¼, ¼, ¼) and at the film's own fixed lattice. r²SCAN found the structures, with the middle of a smooth cutoff at 330 eV in the searches and then at 540 eV. HSE06, DD-PBE0 and HISS are single points at those structures, at 510 eV. DD-PBE0 has 1/ε∞ = 0.28 of exact exchange, by the film's calculated ε∞, and HISS is a double range-separated hybrid. An even number of electrons was relaxed without spin, and then tested for a lower magnetic state in r²SCAN, but in the hybrids only at saddles with a narrow gap. \"HSE06, relaxed\" is no single point, but has each structure converged again in HSE06. At each charge DFT relaxed starting structures about the site, and for a full shell that stayed there a learned potential proposed more. The lowest form at the site was taken, which needn't be the lowest in the cell. Where hops were searched, it then settled, step by step, into any lower minimum that it reaches with its electrons kept, either over less than 0.2 eV or, if that minimum is no hop away, by a way no higher than its lowest hop. Values are for the settled form unless they say otherwise. A vacancy lies at that O site of the perfect film which is left over when all O are matched to those by the least movement, so it can move while trapped electrons stay on some of the same metals. An ionised one often settles at another site, and its main level then includes that move. Annealing, which wasn't done, would let an ionised one find lower sites and the glass close up further about it, and so raise its levels. A hop moves an O or H by over 1.5 Å to another site, or changes what an H is bonded to. It keeps any trapped electrons at every minimum and saddle on its way, and in r²SCAN has a barrier back of at least 0.15 eV. Its barrier is r²SCAN's highest saddle over the start, with no zero-point energy or correction for images. Where it has several, those within 0.1 eV of that one were tested too, and some lower ones, as where its prefactor is large. Its rate adds the waiting time over any of them that lengthens the wait by a quarter or more in some method. An untested one may still be the slowest. A rate is along that one way, and counts no time in any minimum but the start. A hop's end may fall further. A single hop may be undone, so these aren't the activation energies of diffusion. Climbing-image nudged elastic bands (NEBs) ran towards the likeliest neighbouring minima. A saddle was sought at each hump, and any that converged was relaxed down both sides, until saddles, or NEBs with no hump, joined the two ends, or a few rounds had run. The lowest hops found are given, with each sort of end in turn. Rates are from harmonic transition-state theory with quantum modes and no thermal expansion, times Skodje and Truhlar's tunnelling factor for a parabolic barrier. A prefactor is one saddle's rate divided by exp(−barrier/kT), so it includes the zero-point energy, which the barrier leaves out. Every method's rate has r²SCAN's prefactor, in which any other mode within 15 cm⁻¹ of zero counts as 15. The modes are the whole cell's, at the lower cutoff. Structures and charges are r²SCAN's. In, Ga and Zn count as bonded to O within 2.65, 2.35 and 2.5 Å, and to H within 2.45, 2.2 and 2.25. A bond to O is broken or made if it passes that by 0.15 Å on both sides. Coordinates are in Å from the O, the vacant site, the H or the middle of two H.", "film's_making": "The film is modelled by 8 cubic, periodic and stoichiometric cells of 162 atoms, with no surface and no hydrogen of their own. A learned potential cooled each from a melt, at 30 K/ps from 1,900 to 700 K, at no pressure. Most compositions were cooled more slowly, but those like this one then tend to crystallise. r²SCAN relaxed the cells to zero pressure, though a cube keeps a shear stress of about 1 GPa, and aged them: it put a vacancy (neutral, and +2) or a proton at each O, or a hydride beside each metal atom, relaxed, undid that and relaxed again, and kept any form that was over 0.04 eV lower with no O–O or metal–metal bond. A wider search can still find lower ones. A sputtered or ALD film isn't made so, and its structure may differ.", "known_errors": "At 34 sites r²SCAN's search was repeated with twice the effort and another seed. Of their 50 lowest barriers, 37 stayed within 0.05 eV. The rest moved by a median of 24%, and three several-fold, mostly as the defect began in another form. At the full cutoff and with opposite finite differences, 12 hops' r²SCAN prefactors moved by 0.08 of a decade (root mean square; 20%), but the harmonic approximation itself wasn't tested. Converged again in cells eight times as large, in r²SCAN at the lower cutoff, 61 barriers moved by 0.10 eV (root mean square; 12% of their mean), and most where the defect rearranges the film widely. Nine more had saddles whose filled level lay over r²SCAN's conduction edge or within 0.3 eV of it, and at least four of those ionised. Even with their electrons kept at the defect, the nine fell by 25% on average (17% in HSE06 at those structures), and two by over 75%. At the same structures, 31 r²SCAN barriers differed in VASP by 0.05 eV (root mean square; 6%). Against the RPA at the same structures, 36 barriers of defects with H were on average 12% lower in r²SCAN, and 7 to 8% in HSE06 and DD-PBE0, while HISS's scattered by 12%. For 24 of bare vacancies, the root mean square difference was 5% in HSE06 and DD-PBE0, 10% in r²SCAN and 14% in HISS. ", "lab_check": "We found no measured barrier or rate that is known to be this defect's, so these values are unchecked. Models of films' anneals and transistors' drift that were built on like calculations have missed their tests against measurements.", "cell": {"atoms": "In18 Ga18 Zn36 O90", "side_Å": 12.73, "film's_density_g/cm³": 5.67}, "site": "cell 8, site 130 (InGaZn2), an O that was chosen at random, apart from its cell's others", "charges": [{"charge": "+2", "start": {"vacant_O_site_in_the_perfect_film": {"its_metals_(and_how_many_O_each_has)": "Ga at 1.84 Å (4 O), Zn at 2.01 Å (4 O), Zn at 2.09 Å (5 O), In at 2.26 Å (6 O)", "Bader_charge_e": -1.31, "electron's_potential_energy_over_the_mean_at_O_eV": -0.44}}, "search": "13 relaxations at neighbouring places, 66 NEBs and 80 saddles, after pooling with another search in this cell", "hops": [{"hop": "the vacancy moves", "saddles_on_the_way": 3, "at_the_highest": "a rearrangement on the way", "film's_change": {"furthest_move": "O by 1.87 Å", "move_over_0.5_Å": "6 O, 4 Zn, 2 In and 1 Ga", "bonds_broken": "2 In–O, 1 Ga–O and 6 Zn–O", "bonds_made": "3 In–O, 1 Ga–O and 5 Zn–O"}, "saddle": {"its_unstable_mode_moves_most": "O", "moving_O's_metals": "Zn at 1.93 Å (4 O), In at 2.06 Å (5 O), In at 2.27 Å (6 O)", "atoms_within_3.5_Å_of_the_moving_O_xyz": "O 0.00 0.00 0.00; Zn 0.22 1.74 -0.81; In -1.94 -0.55 0.43; In 1.00 -1.71 1.12; Zn 0.70 -1.20 -2.31; O -1.03 -1.90 1.80; O 0.80 -2.65 -0.79; O 2.06 1.67 -1.33; O 2.81 -0.65 0.82; O -2.72 0.98 -0.87; Ga 2.96 0.21 -0.75; O -1.11 -1.71 -2.30; O -0.05 3.12 0.67; Ga 0.17 2.45 2.34", "imaginary_wavenumber_cm⁻¹": 67}, "end": {"metals_about_the_emptied_site": "In2Zn2"}, "end_over_the_start_eV": {"r²SCAN": -0.13, "HSE06": -0.11, "DD-PBE0": -0.11, "HISS": -0.11, "HSE06, relaxed": -0.12}, "barrier_eV": {"r²SCAN": 0.45, "HSE06": 0.52, "DD-PBE0": 0.55, "HISS": 0.63, "HSE06, relaxed": 0.52}, "barrier's_range_across_methods": {"eV": 0.18, "percent_of_their_mean": 34}, "zero-point_change_eV": -0.03, "rates": {"100 °C": {"prefactor_THz": 7.7, "log10_of_the_rate_per_second": {"r²SCAN": 6.8, "HSE06": 5.9, "DD-PBE0": 5.5, "HISS": 4.3, "HSE06, relaxed": 5.9}, "range_in_decades": 2.5}, "250 °C": {"prefactor_THz": 7.1, "log10_of_the_rate_per_second": {"r²SCAN": 8.5, "HSE06": 7.9, "DD-PBE0": 7.6, "HISS": 6.8, "HSE06, relaxed": 7.9}, "range_in_decades": 1.8}, "400 °C": {"prefactor_THz": 6.8, "log10_of_the_rate_per_second": {"r²SCAN": 9.5, "HSE06": 8.9, "DD-PBE0": 8.7, "HISS": 8.1, "HSE06, relaxed": 9.0}, "range_in_decades": 1.4}}}, {"hop": "the vacancy moves", "saddles_on_the_way": 3, "at_the_highest": "a rearrangement on the way", "film's_change": {"furthest_move": "O by 1.91 Å", "move_over_0.5_Å": "8 O, 3 Zn, 2 Ga and 3 In", "bonds_broken": "2 In–O, 3 Ga–O and 3 Zn–O", "bonds_made": "4 In–O, 2 Ga–O and 4 Zn–O"}, "saddle": {"its_unstable_mode_moves_most": "O", "moving_O's_metals": "In at 2.04 Å (5 O), In at 2.08 Å (6 O), In at 2.60 Å (6 O)", "atoms_within_3.5_Å_of_the_moving_O_xyz": "O 0.00 0.00 0.00; In -0.96 1.00 -1.49; In 1.92 -0.64 -0.46; Ga -0.69 -2.46 0.15; In 0.72 0.78 2.38; O 1.03 -2.41 0.73; O 2.47 0.26 1.45; O -2.49 1.59 -0.13; O -1.26 0.88 2.83; O -2.39 -2.13 0.72; O 1.74 -1.18 -2.54; O -0.95 -2.59 -1.80; Zn -1.89 2.22 1.56; O -2.70 -0.32 -1.96; O 3.01 1.16 -1.20; O -0.09 3.13 1.52; O 0.47 1.43 -3.14", "imaginary_wavenumber_cm⁻¹": 129}, "end": {"metals_about_the_emptied_site": "InGa2"}, "end_over_the_start_eV": {"r²SCAN": 0.25, "HSE06": 0.34, "DD-PBE0": 0.36, "HISS": 0.44, "HSE06, relaxed": 0.33}, "barrier_eV": {"r²SCAN": 0.57, "HSE06": 0.73, "DD-PBE0": 0.76, "HISS": 0.93, "HSE06, relaxed": 0.71}, "barrier's_range_across_methods": {"eV": 0.37, "percent_of_their_mean": 50}, "zero-point_change_eV": -0.06, "rates": {"100 °C": {"prefactor_THz": 15.0, "log10_of_the_rate_per_second": {"r²SCAN": 5.5, "HSE06": 3.4, "DD-PBE0": 2.9, "HISS": 0.6, "HSE06, relaxed": 3.5}, "range_in_decades": 5.0}, "250 °C": {"prefactor_THz": 12.0, "log10_of_the_rate_per_second": {"r²SCAN": 7.6, "HSE06": 6.1, "DD-PBE0": 5.7, "HISS": 4.1, "HSE06, relaxed": 6.2}, "range_in_decades": 3.6}, "400 °C": {"prefactor_THz": 11.0, "log10_of_the_rate_per_second": {"r²SCAN": 8.8, "HSE06": 7.6, "DD-PBE0": 7.3, "HISS": 6.0, "HSE06, relaxed": 7.7}, "range_in_decades": 2.8}}}, {"hop": "the vacancy moves", "saddles_on_the_way": 5, "film's_change": {"furthest_move": "O by 1.86 Å", "move_over_0.5_Å": "6 O, 4 Zn, 1 Ga and 1 In", "bonds_broken": "2 In–O, 1 Ga–O and 5 Zn–O", "bonds_made": "2 In–O, 1 Ga–O and 7 Zn–O"}, "saddle": {"its_unstable_mode_moves_most": "Ga", "moving_O's_metals": "Ga at 1.77 Å (3 O), In at 2.09 Å (5 O)", "atoms_within_3.5_Å_of_the_moving_O_xyz": "O 0.00 0.00 0.00; Ga 1.29 1.21 -0.13; In -1.07 -1.07 -1.45; O -0.58 -2.79 -0.44; Zn -2.58 -0.59 1.41; In 0.48 -1.66 2.49; O 2.91 0.76 0.54; O -2.97 -0.94 -0.35; O 1.03 2.95 -0.54; O -1.50 -1.35 2.68; O 1.27 2.34 2.06; O 2.02 -2.33 1.39; O 0.07 -0.91 -3.36", "imaginary_wavenumber_cm⁻¹": 98}, "end": {"metals_about_the_emptied_site": "InGaZn"}, "end_over_the_start_eV": {"r²SCAN": 0.23, "HSE06": 0.27, "DD-PBE0": 0.27, "HISS": 0.31, "HSE06, relaxed": 0.25}, "barrier_eV": {"r²SCAN": 0.88, "HSE06": 0.95, "DD-PBE0": 0.97, "HISS": 1.0, "HSE06, relaxed": 0.94}, "barrier's_range_across_methods": {"eV": 0.12, "percent_of_their_mean": 13}, "zero-point_change_eV": -0.03, "other_saddles_that_slow_it": [{"over_r²SCAN's_highest_eV": {"r²SCAN": -0.09, "HSE06": -0.09, "DD-PBE0": -0.08, "HISS": -0.04}, "imaginary_wavenumber_cm⁻¹": 39, "zero-point_change_eV": -0.03, "prefactor_THz": {"100 °C": 11.0, "250 °C": 10.0, "400 °C": 10.0}}, {"over_r²SCAN's_highest_eV": {"r²SCAN": -0.1, "HSE06": -0.1, "DD-PBE0": -0.1, "HISS": -0.07}, "imaginary_wavenumber_cm⁻¹": 86, "zero-point_change_eV": -0.03, "prefactor_THz": {"100 °C": 22.0, "250 °C": 22.0, "400 °C": 22.0}}], "rates": {"100 °C": {"prefactor_THz": 36.0, "log10_of_the_rate_per_second": {"r²SCAN": 1.6, "HSE06": 0.6, "DD-PBE0": 0.4, "HISS": -0.3, "HSE06, relaxed": 0.8}, "range_in_decades": 1.8}, "250 °C": {"prefactor_THz": 35.0, "log10_of_the_rate_per_second": {"r²SCAN": 4.9, "HSE06": 4.1, "DD-PBE0": 4.0, "HISS": 3.5, "HSE06, relaxed": 4.3}, "range_in_decades": 1.4}, "400 °C": {"prefactor_THz": 35.0, "log10_of_the_rate_per_second": {"r²SCAN": 6.7, "HSE06": 6.1, "DD-PBE0": 6.0, "HISS": 5.6, "HSE06, relaxed": 6.2}, "range_in_decades": 1.1}}, "notes": ["Its rates count the other saddles given too, while the barrier and the prefactor beside them are those of r²SCAN's highest alone. A height over it is from single points at both saddles, as the search left them, with spin tested only at a narrow gap. Relaxed HSE06 takes HSE06's."]}]}, {"charge": "0", "start": {"vacant_O_site_in_the_perfect_film": {"its_metals_(and_how_many_O_each_has)": "Ga at 1.84 Å (4 O), Zn at 2.01 Å (4 O), Zn at 2.09 Å (5 O), In at 2.26 Å (6 O)", "Bader_charge_e": -1.31, "electron's_potential_energy_over_the_mean_at_O_eV": -0.44}, "trapped_electrons": {"of_the_highest_filled_level": "Ga with 3 O has 21% (and gains 0.65 e), In with 4 O has 16% (and gains 0.53 e)", "closest_of_those_metals": "Ga–In at 2.67 Å, against 3.63 in the perfect film"}}, "search": "14 relaxations at neighbouring places, 22 NEBs and 19 saddles", "ionising": "It can give electrons to the conduction band. In r²SCAN the lowest such way found has its top 0.88 eV over the start. That is only an upper bound, and has no rate, since the band lies well over its true edge at this k-point. That way is lower than any hop that was found at this charge, so in r²SCAN it would probably ionise first.", "hops": [{"hop": "the vacancy moves", "saddles_on_the_way": 3, "film's_change": {"furthest_move": "O by 2.51 Å", "move_over_0.5_Å": "1 O, 2 Zn and 1 In", "bonds_broken": "2 In–O and 2 Zn–O", "bonds_made": "1 Ga–O and 2 Zn–O"}, "saddle": {"its_unstable_mode_moves_most": "O", "moving_O's_metals": "Zn at 1.85 Å (4 O), Zn at 2.01 Å (4 O), In at 2.11 Å (5 O)", "atoms_within_3.5_Å_of_the_moving_O_xyz": "O 0.00 0.00 0.00; Zn -1.00 1.44 0.58; Zn 1.86 0.08 -0.77; In -0.15 -2.06 0.42; O 1.10 -1.74 -1.43; In -0.13 -0.47 -2.70; Ga 1.88 0.44 2.06; O 1.09 1.27 -2.35; O 0.22 2.98 -0.30; O -1.64 -1.80 1.88; O -2.32 2.08 -0.80; Zn -0.80 2.60 -2.03", "imaginary_wavenumber_cm⁻¹": 233}, "end": {"trapped_electrons": {"of_the_highest_filled_level": "In with 4 O has 12% (and gains 0.41 e), In with 4 O has 11% (and gains 0.40 e), In with 5 O has 7% (and gains 0.22 e)", "closest_of_those_metals": "In–In at 2.90 Å, against 3.13 in the perfect film"}, "metals_about_the_emptied_site": "In3Zn"}, "end_over_the_start_eV": {"r²SCAN": -0.23, "HSE06": -0.23, "DD-PBE0": -0.18, "HISS": 0.0, "HSE06, relaxed": -0.25}, "barrier_eV": {"r²SCAN": 1.59, "HSE06": 1.88, "DD-PBE0": 2.05, "HISS": 2.46, "HSE06, relaxed": 1.87}, "barrier's_range_across_methods": {"eV": 0.87, "percent_of_their_mean": 44}, "zero-point_change_eV": -0.08, "rates": {"100 °C": {"prefactor_THz": 540.0, "log10_of_the_rate_per_second": {"DD-PBE0": -13.0}}, "250 °C": {"prefactor_THz": 390.0, "log10_of_the_rate_per_second": {"DD-PBE0": -5.2}}, "400 °C": {"prefactor_THz": 340.0, "log10_of_the_rate_per_second": {"DD-PBE0": -0.8}}}, "notes": ["At the saddle, in r²SCAN, HSE06, HISS and relaxed HSE06, the highest filled level lies over the conduction edge or within 0.3 eV of it, so in a larger cell the band may take its electrons.", "At the saddle, in HISS, two electrons are unpaired, though the structure was found without spin.", "At the end, in r²SCAN, the highest filled level lies over the conduction edge or within 0.3 eV of it, so in a larger cell the band may take its electrons."]}]}], "note_on_the_runs": "A run of rough relaxations has up to four, with the time of all and the steps of the longest.", "run_times": ["rough r²SCAN relaxations of a search, in our DFT code, 8 runs (161 atoms): 67 to 356 s each on 8 vCPUs (AMD EPYC, Intel Xeon).", "rough r²SCAN bands, with their saddles and descents, in our DFT code, 88 runs (161 atoms): 80 to 1,740 s each on 8 vCPUs (AMD EPYC, AMD EPYC 9755, Intel Xeon).", "a rough r²SCAN saddle and its descents, in our DFT code (161 atoms): 493 s on 4 vCPUs (Intel Xeon).", "r²SCAN saddle search and single point, in our DFT code, 5 runs (161 atoms): 242 to 671 s each on 8 vCPUs (AMD EPYC, AMD EPYC 9755).", "single points in HSE06, DD-PBE0, HISS, with the search for lower states, in our DFT code, 5 runs (161 atoms): 37 to 88 s each on one H100.", "HSE06 saddle search and single point, in our DFT code, 3 runs (161 atoms): 30 to 55 s each on one H100.", "r²SCAN relaxation and single point, in our DFT code, 4 runs (161 atoms): 231 to 403 s each on 8 vCPUs (AMD EPYC, AMD EPYC 9755, Intel Xeon).", "single points in HSE06, DD-PBE0, HISS, with the search for lower states, in our DFT code, 3 runs (161 atoms): 37 to 220 s each on one H200.", "HSE06 relaxation and single point, in our DFT code, 2 runs (161 atoms): 20 s each on one H200.", "the whole cell's rough r²SCAN force constants, by finite differences, in our DFT code, 8 runs (161 atoms): 158 to 262 s each on one H100.", "HSE06 relaxation and single point, in our DFT code, 2 runs (161 atoms): 21 to 28 s each on one H100.", "HSE06 saddle search and single point, in our DFT code (161 atoms): 27 s on one H200.", "the whole cell's rough r²SCAN force constants, by finite differences, in our DFT code, 2 runs (161 atoms): 153 to 194 s each on one H200.", "single points in r²SCAN, HSE06, DD-PBE0, HISS, with the search for lower states, in our DFT code, 6 runs (161 atoms): 40 to 52 s each on one H100."]}